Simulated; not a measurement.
{"property": "ideal tensile strength", "host": "BAs", "host_structure": "zinc-blende", "load": "tension along [1 1 1]", "series": ["Ideal strengths of zinc-blende BAs", "The ideal strength of zinc-blende crystals in tension along [1 1 1]"], "definition": "The crystal is stretched along [1 1 1], which is z, with its atoms and the other five stresses relaxed. The x axis is along [1 -1 0]. The ideal strength is the first peak of the true stress against the engineering strain, along a path that keeps the cell's periodicity and the symmetry that the load leaves. It is an upper bound for a crystal with no defects, and real ones usually fail far below it.", "method": "r²SCAN, PBEsol and RPBE each relaxed the crystal and followed its own path, in VASP 6.6.1 (a patched build), in a cell of 2 atoms with 10,648 k-points and Gaussian smearing of 0.1 eV. All values are from plane waves to 600 eV and the PAW datasets B_GW and As_d. Stresses were corrected for the basis's Pulay stress. An optimiser of ours relaxed whatever the load's symmetry leaves free, until what was left should change the stress by about 1% or 0.02 GPa, though a point, even the peak, can be some 6% high where the crystal is about to give way. The highest point was then nudged, within that symmetry, and relaxed again more tightly. A fall of under 2% or 0.03 GPa isn't counted as a peak. The peak is the highest calculated point, so its strain can be off by half a step, and its stress can be about 2% low. HSE06 is a single point at r²SCAN's peak, on 216 k-points. Its stress is the slope of its energy along that path, with r²SCAN's change to the finer mesh added, so it only estimates its own peak. The runs had no spin, and at the highest stress a start from parallel moments found no lower state. r²SCAN's path was tested near its highest stress, and further back if it was unstable there. The test took the phonons by finite displacements (Phonopy), at the 16 wavevectors of a supercell of 32 atoms with 108 k-points, and long waves in every direction from the elastic constants under that stress. It misses instabilities at other wavevectors, and any that has healed by that strain. Wavevectors are in the conventional cell's reciprocal vectors. Gaps are those on the k-mesh. There is no spin–orbit coupling, zero-point motion or temperature.", "known_errors": "On the cases calculated so far, the main method missed its check against published measurements, most of them taken from abstracts or at second hand: the limit in tension should be at least the strength of the best whiskers, nanowires and sheets, and was 2.4 times that at the median of 31 axes. But it was over 10% below in 5, mostly fcc metals along [1 1 0], whose measurements are themselves doubtful. Over all, the order was right in 84% of the pairs whose measurements differ by over 30%. In a sample of cases, a finer k-mesh with less smearing moved most peaks by under 1%, but several metals' by up to 7%. Where a curve pauses, the mesh can also decide whether that pause counts as the first peak, and so change the value severalfold. Single points in a second code, our DFT code, on the same structures gave most peak stresses within 2%, and all over 1 GPa within 6%. Where PBEsol's peak was estimated in the same way as HSE06's, as a test, it missed that functional's own by 1% at the median, but by over 10% in a few cases.", "peak_stress_GPa": {"r2SCAN": 28.2, "PBEsol": 29.3, "RPBE": 24.8, "HSE06": 30.8}, "agreement": "The methods span 6 GPa, or 21% of their mean size.", "strain_at_the_peak_percent": {"r2SCAN": 15.0, "PBEsol": 15.0, "RPBE": 14.3}, "how_the_path_ends": {"r2SCAN, PBEsol and RPBE": "The stress passes through a smooth peak."}, "earlier_instability": "In r²SCAN no tested phonon or long wave is clearly unstable at a strain of 12.5%, where the stress is 97% of its highest.", "peak_stress_over_modulus_under_this_load_r2SCAN": 0.083, "unstrained_crystal": {"space_group": "F-43m (216)", "conventional_cell_to_which_the_indices_refer": {"r2SCAN": {"a_ang": 4.786}, "PBEsol": {"a_ang": 4.767}, "RPBE": {"a_ang": 4.839}}, "modulus_under_this_load_from_the_elastic_constants_r2SCAN_GPa": 342, "the_same_from_a_parabola_through_the_path's_first_three_points_r2SCAN_GPa": 343, "structure_r2SCAN": {"cell_ang": [[-1.692, -0.977, 2.763], [1.692, -0.977, 2.763], [0.0, 1.954, 2.763]], "atoms_ang": ["B 0.000 0.000 0.000", "As 0.000 0.000 2.072"]}}, "path_r2SCAN": {"columns": ["strain_percent", "stress_GPa", "energy_meV_per_atom", "volume_change_percent", "strain_along_x_percent", "strain_along_y_percent", "the_B–As_bond_that_stretches_most_ang", "gap_eV"], "rows": ["0.0 | 0.0 | 0.0 | 0.0 | 0.0 | 0.0 | 2.072 | 1.37", "1.0 | 3.34 | 1.5 | 0.8 | -0.1 | -0.1 | 2.089 | 1.34", "2.5 | 8.01 | 8.8 | 2.1 | -0.2 | -0.2 | 2.114 | 1.3", "5.0 | 14.9 | 33.4 | 4.3 | -0.4 | -0.4 | 2.161 | 1.21", "7.5 | 20.6 | 71.2 | 6.5 | -0.5 | -0.5 | 2.214 | 1.12", "10.0 | 24.8 | 119.5 | 8.8 | -0.6 | -0.6 | 2.274 | 1.05", "12.5 | 27.5 | 174.9 | 11.1 | -0.6 | -0.6 | 2.342 | 0.82", "15.0 | 28.2 | 234.0 | 13.5 | -0.7 | -0.7 | 2.422 | 0.48", "16.2 | 27.8 | 263.5 | 14.7 | -0.7 | -0.7 | 2.466 | 0.41", "17.5 | 26.4 | 291.9 | 15.9 | -0.7 | -0.7 | 2.519 | 0.5"]}, "tests_of_stability_r2SCAN": {"columns": ["strain_percent", "lowest_phonon", "stiffness_of_the_softest_long_wave_GPa"], "rows": ["12.5 | 4.55 THz at q = (0, 0.5, -0.5) | 64.0"]}, "path_PBEsol_strain_percent_and_stress_GPa": "0.0 0.01; 1.0 3.25; 2.5 7.87; 5.0 14.7; 7.5 20.4; 10.0 24.9; 12.5 27.9; 15.0 29.3; 17.5 28.7; 20.0 24.7", "path_RPBE_strain_percent_and_stress_GPa": "0.0 -0.01; 1.0 3.0; 2.5 7.2; 5.0 13.3; 7.5 18.3; 10.0 22.0; 12.5 24.3; 14.3 24.8; 15.0 24.7; 16.2 24.1; 17.5 22.6", "at_the_highest_stress_r2SCAN": {"space_group": "R3m (160)", "stresses_xx_yy_zz_yz_xz_xy_GPa_tension_positive": [0.0, 0.0, 28.2, 0.0, 0.0, 0.0], "bonds_in_the_cell_with_their_lengths_unstrained_and_here_ang": ["1 B–As: 2.07 to 2.42", "3 B–As: 2.07 to 2.08"], "structure": {"cell_ang": [[-1.681, -0.971, 3.178], [1.681, -0.971, 3.178], [0.0, 1.941, 3.178]], "atoms_ang": ["B 0.000 0.000 -0.020", "As 0.000 0.000 2.403"]}}, "gaps_there_on_HSE06's_mesh_eV": {"HSE06": 1.01, "r2SCAN": 0.48}, "run_times": ["r²SCAN relaxation of the crystal, in VASP (2 atoms): 215 s on 16 vCPUs (AMD EPYC).", "r²SCAN relaxations along the path, in VASP (2 atoms): 911 s on 16 vCPUs (Intel Xeon).", "r²SCAN single point at the peak, and a trial of moments, in VASP (2 atoms): 297 s on 16 vCPUs (AMD EPYC).", "HSE06 single point at the peak, in VASP (2 atoms): 137 s on 32 vCPUs (AMD EPYC).", "r²SCAN single point at the peak, in VASP (2 atoms): 16 s on 16 vCPUs (AMD EPYC).", "r²SCAN phonons and stiffness of the unstrained crystal, in VASP (32 atoms): 1,911 s on 32 vCPUs (AMD EPYC).", "r²SCAN phonons and stiffness of the strained crystal, in VASP (32 atoms): 2,617 s on 32 vCPUs (AMD EPYC).", "PBEsol relaxation of the crystal, in VASP (2 atoms): 19 s on 16 vCPUs (Intel Xeon).", "PBEsol relaxations along the path, in VASP (2 atoms): 371 s on 16 vCPUs (Intel Xeon).", "RPBE relaxation of the crystal, in VASP (2 atoms): 25 s on 16 vCPUs (AMD EPYC).", "RPBE relaxations along the path, in VASP (2 atoms): 597 s on 16 vCPUs (AMD EPYC)."]}